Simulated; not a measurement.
{"film": "amorphous In–Zn oxide (In:Zn = 2:1)", "defect": "an oxygen vacancy", "series": "Oxygen vacancies in amorphous In–Zn oxide (In:Zn = 2:1), from site to site", "method": "Plane-wave PAW DFT in our DFT code, at the one k-point (¼, ¼, ¼) and at the film's own fixed lattice. r²SCAN found the structures, with the middle of a smooth cutoff at 330 eV in the searches and then at 540 eV. HSE06, DD-PBE0 and HISS are single points at those structures, at 510 eV. DD-PBE0 has 1/ε∞ = 0.246 of exact exchange, by the film's calculated ε∞, and HISS is a double range-separated hybrid. An even number of electrons was relaxed without spin, and then tested for a lower magnetic state in r²SCAN, but in the hybrids only at saddles with a narrow gap. \"HSE06, relaxed\" is no single point, but has each structure converged again in HSE06. At each charge DFT relaxed starting structures about the site, and for a full shell that stayed there a learned potential proposed more. The lowest form at the site was taken, which needn't be the lowest in the cell. Where hops were searched, it then settled, step by step, into any lower minimum that it reaches with its electrons kept, either over less than 0.2 eV or, if that minimum is no hop away, by a way no higher than its lowest hop. Values are for the settled form unless they say otherwise. A vacancy lies at that O site of the perfect film which is left over when all O are matched to those by the least movement, so it can move while trapped electrons stay on some of the same metals. An ionised one often settles at another site, and its main level then includes that move. Annealing, which wasn't done, would let an ionised one find lower sites and the glass close up further about it, and so raise its levels. A hop moves an O or H by over 1.5 Å to another site, or changes what an H is bonded to. It keeps any trapped electrons at every minimum and saddle on its way, and in r²SCAN has a barrier back of at least 0.15 eV. Its barrier is r²SCAN's highest saddle over the start, with no zero-point energy or correction for images. Where it has several, those within 0.1 eV of that one were tested too, and some lower ones, as where its prefactor is large. Its rate adds the waiting time over any of them that lengthens the wait by a quarter or more in some method. An untested one may still be the slowest. A rate is along that one way, and counts no time in any minimum but the start. A hop's end may fall further. A single hop may be undone, so these aren't the activation energies of diffusion. Climbing-image nudged elastic bands (NEBs) ran towards the likeliest neighbouring minima. A saddle was sought at each hump, and any that converged was relaxed down both sides, until saddles, or NEBs with no hump, joined the two ends, or a few rounds had run. The lowest hops found are given, with each sort of end in turn. Rates are from harmonic transition-state theory with quantum modes and no thermal expansion, times Skodje and Truhlar's tunnelling factor for a parabolic barrier. A prefactor is one saddle's rate divided by exp(−barrier/kT), so it includes the zero-point energy, which the barrier leaves out. Every method's rate has r²SCAN's prefactor, in which any other mode within 15 cm⁻¹ of zero counts as 15. The modes are the whole cell's, at the lower cutoff. Structures and charges are r²SCAN's. In, Ga and Zn count as bonded to O within 2.65, 2.35 and 2.5 Å, and to H within 2.45, 2.2 and 2.25. A bond to O is broken or made if it passes that by 0.15 Å on both sides. Coordinates are in Å from the O, the vacant site, the H or the middle of two H.", "film's_making": "The film is modelled by 8 cubic, periodic and stoichiometric cells of 168 atoms, with no surface and no hydrogen of their own. A learned potential cooled each from a melt, at 30 K/ps from 1,900 to 700 K, at no pressure. Most compositions were cooled more slowly, but those like this one then tend to crystallise. r²SCAN relaxed the cells to zero pressure, though a cube keeps a shear stress of about 1 GPa, and aged them: it put a vacancy (neutral, and +2) or a proton at each O, or a hydride beside each metal atom, relaxed, undid that and relaxed again, and kept any form that was over 0.04 eV lower with no O–O or metal–metal bond. A wider search can still find lower ones. A sputtered or ALD film isn't made so, and its structure may differ.", "known_errors": "At 34 sites r²SCAN's search was repeated with twice the effort and another seed. Of their 50 lowest barriers, 37 stayed within 0.05 eV. The rest moved by a median of 24%, and three several-fold, mostly as the defect began in another form. At the full cutoff and with opposite finite differences, 12 hops' r²SCAN prefactors moved by 0.08 of a decade (root mean square; 20%), but the harmonic approximation itself wasn't tested. Converged again in cells eight times as large, in r²SCAN at the lower cutoff, 61 barriers moved by 0.10 eV (root mean square; 12% of their mean), and most where the defect rearranges the film widely. Nine more had saddles whose filled level lay over r²SCAN's conduction edge or within 0.3 eV of it, and at least four of those ionised. Even with their electrons kept at the defect, the nine fell by 25% on average (17% in HSE06 at those structures), and two by over 75%. At the same structures, 31 r²SCAN barriers differed in VASP by 0.05 eV (root mean square; 6%). Against the RPA at the same structures, 36 barriers of defects with H were on average 12% lower in r²SCAN, and 7 to 8% in HSE06 and DD-PBE0, while HISS's scattered by 12%. For 24 of bare vacancies, the root mean square difference was 5% in HSE06 and DD-PBE0, 10% in r²SCAN and 14% in HISS. ", "lab_check": "We found no measured barrier or rate that is known to be this defect's, so these values are unchecked. Models of films' anneals and transistors' drift that were built on like calculations have missed their tests against measurements.", "cell": {"atoms": "In48 Zn24 O96", "side_Å": 13.01, "film's_density_g/cm³": 6.48}, "site": "cell 6, site 77 (InZn2), an O that was chosen at random, apart from its cell's others", "charges": [{"charge": "+2", "start": {"vacant_O_site_in_the_perfect_film,_which_isn't_the_chosen_one": {"its_metals_(and_how_many_O_each_has)": "In at 2.07 Å (4 O), In at 2.15 Å (5 O), In at 2.17 Å (6 O)", "Bader_charge_e": -1.27, "electron's_potential_energy_over_the_mean_at_O_eV": 0.56}}, "search": "23 relaxations at neighbouring places, 64 NEBs and 72 saddles, after pooling with another search in this cell", "hops": [{"hop": "the vacancy moves", "saddles_on_the_way": 4, "film's_change": {"furthest_move": "O by 2.87 Å", "move_over_0.5_Å": "13 O, 2 Zn and 3 In", "bonds_broken": "7 In–O and 7 Zn–O", "bonds_made": "8 In–O and 2 Zn–O"}, "saddle": {"its_unstable_mode_moves_most": "O", "moving_O's_metals": "Zn at 1.87 Å (4 O), Zn at 1.88 Å (4 O), In at 2.28 Å (6 O)", "atoms_within_3.5_Å_of_the_moving_O_xyz": "O 0.00 0.00 0.00; Zn 0.75 0.79 1.52; Zn 0.32 -0.41 -1.81; In -2.09 0.55 0.72; Zn 0.56 -2.32 0.80; O -0.83 0.16 2.50; O -1.53 -0.66 -2.18; O -2.52 -1.51 0.68; In 1.26 2.46 -1.22; O 0.90 2.79 0.84; O 0.84 1.19 -2.83; O -0.15 -3.24 -0.71; Zn -1.51 -1.80 2.35; O 2.19 -1.90 1.78; In -2.11 -2.48 -1.17; O 1.87 -1.38 -2.57; O 2.55 0.86 2.20", "imaginary_wavenumber_cm⁻¹": 154}, "end": {"metals_about_the_emptied_site": "Zn4"}, "end_over_the_start_eV": {"r²SCAN": -0.04, "HSE06": 0.05, "DD-PBE0": 0.05, "HISS": 0.08, "HSE06, relaxed": 0.06}, "barrier_eV": {"r²SCAN": 0.62, "HSE06": 0.84, "DD-PBE0": 0.83, "HISS": 1.0, "HSE06, relaxed": 0.84}, "barrier's_range_across_methods": {"eV": 0.37, "percent_of_their_mean": 45}, "zero-point_change_eV": -0.06, "rates": {"100 °C": {"prefactor_THz": 380.0, "log10_of_the_rate_per_second": {"r²SCAN": 6.2, "HSE06": 3.3, "DD-PBE0": 3.4, "HISS": 1.1, "HSE06, relaxed": 3.3}, "range_in_decades": 5.0}, "250 °C": {"prefactor_THz": 330.0, "log10_of_the_rate_per_second": {"r²SCAN": 8.5, "HSE06": 6.4, "DD-PBE0": 6.5, "HISS": 4.9, "HSE06, relaxed": 6.4}, "range_in_decades": 3.6}, "400 °C": {"prefactor_THz": 310.0, "log10_of_the_rate_per_second": {"r²SCAN": 9.8, "HSE06": 8.2, "DD-PBE0": 8.3, "HISS": 7.0, "HSE06, relaxed": 8.2}, "range_in_decades": 2.8}}}, {"hop": "the vacancy moves", "saddles_on_the_way": 4, "film's_change": {"furthest_move": "O by 2.61 Å", "move_over_0.5_Å": "2 O, 4 Zn and 3 In", "bonds_broken": "4 In–O and 6 Zn–O", "bonds_made": "5 In–O and 5 Zn–O"}, "saddle": {"its_unstable_mode_moves_most": "Zn", "moving_O's_metals": "In at 2.13 Å (5 O), In at 2.15 Å (6 O), In at 2.25 Å (6 O), In at 2.59 Å (6 O)", "atoms_within_3.5_Å_of_the_moving_O_xyz": "O 0.00 0.00 0.00; In 1.41 1.50 -0.55; In -1.78 -0.35 1.15; In 0.05 -2.07 -0.87; In -1.41 0.70 -2.06; Zn 1.12 -1.34 2.09; O 0.62 0.98 -2.48; O -1.81 -2.26 0.36; O -2.96 0.36 -0.58; O -1.48 -1.48 -2.28; O -0.60 -0.96 2.94; O 1.37 -2.77 0.83; O 2.01 -1.86 -1.72; O -1.88 1.44 2.25; O 1.41 2.72 1.24", "imaginary_wavenumber_cm⁻¹": 69}, "end": {"metals_about_the_emptied_site": "In2Zn2"}, "end_over_the_start_eV": {"r²SCAN": 0.17, "HSE06": 0.41, "DD-PBE0": 0.4, "HISS": 0.59, "HSE06, relaxed": 0.41}, "barrier_eV": {"r²SCAN": 0.7, "HSE06": 0.89, "DD-PBE0": 0.89, "HISS": 1.02, "HSE06, relaxed": 0.89}, "barrier's_range_across_methods": {"eV": 0.32, "percent_of_their_mean": 37}, "zero-point_change_eV": -0.06, "other_saddles_that_slow_it": [{"over_r²SCAN's_highest_eV": {"r²SCAN": -0.04, "HSE06": -0.06, "DD-PBE0": -0.06, "HISS": -0.07}, "imaginary_wavenumber_cm⁻¹": 51, "zero-point_change_eV": -0.05, "prefactor_THz": {"100 °C": 23.0, "250 °C": 20.0, "400 °C": 19.0}}], "rates": {"100 °C": {"prefactor_THz": 91.0, "log10_of_the_rate_per_second": {"r²SCAN": 4.3, "HSE06": 1.7, "DD-PBE0": 1.8, "HISS": 0.0, "HSE06, relaxed": 1.7}, "range_in_decades": 4.2}, "250 °C": {"prefactor_THz": 78.0, "log10_of_the_rate_per_second": {"r²SCAN": 6.8, "HSE06": 5.0, "DD-PBE0": 5.0, "HISS": 3.8, "HSE06, relaxed": 5.0}, "range_in_decades": 3.0}, "400 °C": {"prefactor_THz": 73.0, "log10_of_the_rate_per_second": {"r²SCAN": 8.2, "HSE06": 6.8, "DD-PBE0": 6.8, "HISS": 5.9, "HSE06, relaxed": 6.8}, "range_in_decades": 2.3}}, "notes": ["Its rates count the other saddle given too, while the barrier and the prefactor beside them are those of r²SCAN's highest alone. A height over it is from single points at both saddles, as the search left them, with spin tested only at a narrow gap. Relaxed HSE06 takes HSE06's."]}, {"hop": "the vacancy moves", "saddles_on_the_way": 4, "film's_change": {"furthest_move": "O by 2.72 Å", "move_over_0.5_Å": "6 O, 1 Zn and 2 In", "bonds_broken": "4 In–O and 7 Zn–O", "bonds_made": "4 In–O and 5 Zn–O"}, "saddle": {"its_unstable_mode_moves_most": "O", "moving_O's_metals": "Zn at 1.96 Å (4 O), Zn at 2.10 Å (4 O), In at 2.17 Å (6 O)", "atoms_within_3.5_Å_of_the_moving_O_xyz": "O 0.00 0.00 0.00; Zn 1.82 0.14 -0.72; Zn -1.84 0.28 0.98; In -0.46 -2.05 -0.55; Zn -0.59 2.54 -0.77; O -2.34 -1.61 0.55; O -2.10 2.02 0.39; In 1.96 -1.29 2.04; O 0.94 -2.82 0.92; O 1.00 -2.17 -2.06; O -1.83 -1.53 -2.18; O 2.65 1.87 0.13; O 3.10 -1.04 0.25", "imaginary_wavenumber_cm⁻¹": 76}, "end": {"metals_about_the_emptied_site": "In2Zn2"}, "end_over_the_start_eV": {"r²SCAN": 0.57, "HSE06": 0.62, "DD-PBE0": 0.62, "HISS": 0.59, "HSE06, relaxed": 0.61}, "barrier_eV": {"r²SCAN": 0.91, "HSE06": 1.06, "DD-PBE0": 1.06, "HISS": 1.16, "HSE06, relaxed": 1.0}, "barrier's_range_across_methods": {"eV": 0.25, "percent_of_their_mean": 24}, "zero-point_change_eV": -0.07, "other_saddles_that_slow_it": [{"over_r²SCAN's_highest_eV": {"r²SCAN": -0.22, "HSE06": -0.17, "DD-PBE0": -0.18, "HISS": -0.14}, "imaginary_wavenumber_cm⁻¹": 69, "zero-point_change_eV": -0.06, "prefactor_THz": {"100 °C": 91.0, "250 °C": 78.0, "400 °C": 73.0}}], "rates": {"100 °C": {"prefactor_THz": 9800.0, "log10_of_the_rate_per_second": {"r²SCAN": 3.6, "HSE06": 1.5, "DD-PBE0": 1.5, "HISS": -0.1, "HSE06, relaxed": 2.2}, "range_in_decades": 3.7}, "250 °C": {"prefactor_THz": 8600.0, "log10_of_the_rate_per_second": {"r²SCAN": 6.9, "HSE06": 5.2, "DD-PBE0": 5.2, "HISS": 4.0, "HSE06, relaxed": 5.7}, "range_in_decades": 2.9}, "400 °C": {"prefactor_THz": 8200.0, "log10_of_the_rate_per_second": {"r²SCAN": 8.5, "HSE06": 7.1, "DD-PBE0": 7.2, "HISS": 6.2, "HSE06, relaxed": 7.6}, "range_in_decades": 2.3}}, "notes": ["Its prefactor is unusually large, as the modes are much softer at the saddle. The harmonic rate may be too high.", "Its rates count the other saddle given too, while the barrier and the prefactor beside them are those of r²SCAN's highest alone. A height over it is from single points at both saddles, as the search left them, with spin tested only at a narrow gap. Relaxed HSE06 takes HSE06's."]}, {"hop": "the vacancy moves", "saddles_on_the_way": 3, "film's_change": {"furthest_move": "O by 3.03 Å", "move_over_0.5_Å": "6 O, 2 Zn and 2 In", "bonds_broken": "5 In–O and 5 Zn–O", "bonds_made": "6 In–O and 3 Zn–O"}, "saddle": {"its_unstable_mode_moves_most": "O", "moving_O's_metals": "Zn at 2.08 Å (5 O), In at 2.10 Å (5 O), In at 2.12 Å (6 O)", "atoms_within_3.5_Å_of_the_moving_O_xyz": "O 0.00 0.00 0.00; Zn 0.28 -1.90 -0.79; In 2.06 0.44 0.03; In -0.82 1.76 -0.85; O 1.28 2.38 -0.23; O 2.10 -1.81 0.01; O -0.78 -1.47 -2.44; O -2.78 0.60 -0.80; O -1.29 -2.66 0.10; Zn -1.92 -1.68 1.54; O 2.18 -0.03 -2.28; O -1.11 3.05 0.81; In 0.32 0.08 -3.37", "imaginary_wavenumber_cm⁻¹": 34}, "end": {"metals_about_the_emptied_site": "In2Zn"}, "end_over_the_start_eV": {"r²SCAN": 0.73, "HSE06": 0.92, "DD-PBE0": 0.91, "HISS": 0.94, "HSE06, relaxed": 0.91}, "barrier_eV": {"r²SCAN": 1.21, "HSE06": 1.41, "DD-PBE0": 1.41, "HISS": 1.56, "HSE06, relaxed": 1.41}, "barrier's_range_across_methods": {"eV": 0.34, "percent_of_their_mean": 25}, "zero-point_change_eV": -0.04, "rates": {"100 °C": {"prefactor_THz": 110.0, "log10_of_the_rate_per_second": {"r²SCAN": -2.4, "HSE06": -5.1, "DD-PBE0": -5.0, "HISS": -7.0, "HSE06, relaxed": -5.0}, "range_in_decades": 4.6}, "250 °C": {"prefactor_THz": 100.0, "log10_of_the_rate_per_second": {"r²SCAN": 2.3, "HSE06": 0.4, "DD-PBE0": 0.4, "HISS": -1.0, "HSE06, relaxed": 0.4}, "range_in_decades": 3.3}, "400 °C": {"prefactor_THz": 98.0, "log10_of_the_rate_per_second": {"r²SCAN": 4.9, "HSE06": 3.4, "DD-PBE0": 3.5, "HISS": 2.3, "HSE06, relaxed": 3.4}, "range_in_decades": 2.6}}}]}, {"charge": "0", "start": {"vacant_O_site_in_the_perfect_film": {"its_metals_(and_how_many_O_each_has)": "Zn at 1.87 Å (4 O), In at 2.04 Å (5 O), Zn at 2.05 Å (5 O)", "Bader_charge_e": -1.27, "electron's_potential_energy_over_the_mean_at_O_eV": 0.33}, "trapped_electrons": {"of_the_highest_filled_level": "In with 4 O has 21% (and gains 0.67 e), Zn with 3 O has 20% (and gains 0.45 e)", "closest_of_those_metals": "In–Zn at 2.60 Å, against 3.63 in the perfect film"}}, "search": "14 relaxations at neighbouring places, 17 NEBs and 16 saddles", "ionising": "It can give electrons to the conduction band. In r²SCAN the lowest such way found has its top 0.72 eV over the start. That is only an upper bound, and has no rate, since the band lies well over its true edge at this k-point.", "hops": "None with a converged saddle and its electrons trapped all the way was found within about 3.5 eV, which doesn't show that there is none.", "notes": ["Its first way out only rearranged the O about it, while its electrons stayed on the same two metals. The search went on past such minima, and counted them as its own site."]}], "note_on_the_runs": "A run of rough relaxations has up to four, with the time of all and the steps of the longest.", "run_times": ["rough r²SCAN relaxations of a search, in our DFT code, 8 runs (167 atoms): 165 to 511 s each on 4 vCPUs (AMD EPYC).", "rough r²SCAN bands, with their saddles and descents, in our DFT code, 81 runs (167 atoms): 77 to 1,258 s each on 8 vCPUs (AMD EPYC, AMD EPYC 9755, Intel Xeon).", "rough r²SCAN relaxations of a search, in our DFT code, 3 runs (167 atoms): 167 to 335 s each on 8 vCPUs (AMD EPYC).", "a rough r²SCAN saddle and its descents, in our DFT code, 6 runs (167 atoms): 251 to 511 s each on 4 vCPUs (AMD EPYC, AMD EPYC 9755, Intel Xeon).", "r²SCAN saddle search and single point, in our DFT code, 5 runs (167 atoms): 303 to 463 s each on 8 vCPUs (AMD EPYC, AMD EPYC 9755, Intel Xeon).", "single points in HSE06, DD-PBE0, HISS, with the search for lower states, in our DFT code, 3 runs (167 atoms): 38 s each on one H100.", "HSE06 saddle search and single point, in our DFT code, 3 runs (167 atoms): 27 to 41 s each on one H100.", "r²SCAN relaxation and single point, in our DFT code, 4 runs (167 atoms): 187 to 306 s each on 8 vCPUs (AMD EPYC, AMD EPYC 9755).", "HSE06 relaxation and single point, in our DFT code, 3 runs (167 atoms): 25 to 27 s each on one H100.", "the whole cell's rough r²SCAN force constants, by finite differences, in our DFT code, 6 runs (167 atoms): 183 to 211 s each on one H100.", "single points in HSE06, DD-PBE0, HISS, with the search for lower states, in our DFT code, 5 runs (167 atoms): 37 to 64 s each on one H200.", "HSE06 relaxation and single point, in our DFT code (167 atoms): 19 s on one H200.", "the whole cell's rough r²SCAN force constants, by finite differences, in our DFT code, 2 runs (167 atoms): 185 to 190 s each on one H200.", "HSE06 saddle search and single point, in our DFT code (167 atoms): 29 s on one H200.", "single points in r²SCAN, HSE06, DD-PBE0, HISS, with the search for lower states, in our DFT code, 6 runs (167 atoms): 39 to 50 s each on one H100."]}